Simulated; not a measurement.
{"material": "P6₃/mmc SrIn₂P₂(0001) on R-3m KLaTe₂(0001)", "family": "junctions of semiconductors and insulators", "design": {"substrate": "KLaTe2", "film": "SrIn2P2", "fit": 1}, "method": "One abrupt interface between two stoichiometric slabs in vacuum, at 0 K, with the film strained to the substrate. Indices are on the axes of each space group's standard setting. Each crystal was relaxed beforehand in r²SCAN+rVV10 in VASP. The learned potential PET-MAD ranked its faces and endings, and with D3 chose the arrangement, and but for magnetic metals and some other magnets set the film's thinning and inner displacements and each slab's far face, which DFT holds as they are. r²SCAN+rVV10 in our DFT code (PAW, 480 eV, dipole correction) relaxed up to 6 Å on each side of the interface, and the same atoms of each slab alone, for up to three pairs of endings. The values are those of the pair with the highest work of separation less the cost of its two cuts, which is the potential's less what the bare slabs gain in DFT. Band edges are those of the unstrained bulk crystals in HSE06, plus any spin–orbit shift from r²SCAN in VASP, lined up by the atoms' potentials in each slab's middle, and followed to the interface along any field there.", "check_against_measurements": {"summary": "The valence offsets were compared with published measurements on 103 pairs, whatever face was measured, and the conduction offsets on 40, many of them derived from measured gaps. They were 0.91 and 0.93 eV off (root mean square). Half of the valence offsets were within 0.38 eV, but 19 missed by over 1 eV, and the worst by 3.9 eV. Sorted afterwards, those with a face that is said to be made neutral by a partly filled plane, or with a warning of a field, did no better than predicting no change, and those with a gap of over 6 eV were about 1.2 eV off. The work and the dipole are unchecked. About a fifth of the library was added after this comparison: most of its magnets, ordered alloys and semimetals, every crystal of over 24 atoms, and those with Pr, Nd or a noble gas.", "properties": {"valence offset": {"bar": "missed, with a mean error in a change of 0.92 eV, against a bar of 0.35 and 1.76 for predicting no change", "least_change_taken_as_resolved": "0.95 eV"}, "conduction offset": {"bar": "missed, with a mean error in a change of 0.70 eV, against a bar of 0.35 and 1.42 for predicting no change", "least_change_taken_as_resolved": "0.95 eV"}}}, "known_limit": "Our DFT code often warns that a k-mesh, which is shifted off Γ, lacks the crystal's symmetry. For 107 bulk crystals with that warning, the HSE06 gaps were within 0.1 eV of VASP's. Its effect on the slabs is untested.", "warnings": ["Nothing tests how far the two crystals would react in time, or whether this interface could be grown. Other faces, endings or oxygen contents can give very different values."], "caution": "Some of these results are doubtful; see the notes after them.", "substrate": {"formula": "KLaTe2", "space_group": "R-3m", "lattice_lengths_A": [4.692, 4.692, 24.261], "face": "(0001)", "cells_in_the_ending": 2, "outer_planes_before_relaxing": "K, Te₂ at 2.3 Å", "on_the_relaxed_bare_face": "each element's outermost atom lies at a depth of 0.0 Å for K, 1.9 Å for Te and 3.7 Å for La", "hse06_gap_eV": 1.96, "r2scan_rvv10_gap_without_spin_orbit_coupling_eV": 1.93, "spin_orbit_coupling_included": true, "bare_ionisation_energy_eV": 2.62, "bare_electron_affinity_eV": 0.66}, "film": {"formula": "SrIn2P2", "space_group": "P6_3/mmc", "lattice_lengths_A": [4.108, 4.108, 17.88], "face": "(0001)", "cells_in_the_ending": 1, "outer_planes_before_relaxing": "In, P at 1.1 Å", "on_the_relaxed_bare_face": "each element's outermost atom lies at a depth of 0.0 Å for In, 1.6 Å for P and 3.7 Å for Sr", "note": "The lattice lengths are the unstrained crystal's, and the bare levels the strained film's.", "hse06_gap_eV": 1.0, "r2scan_rvv10_gap_without_spin_orbit_coupling_eV": 0.78, "spin_orbit_coupling_included": true, "bare_ionisation_energy_eV": 4.53, "bare_electron_affinity_eV": 3.53}, "fit": "8 cells of SrIn₂P₂(0001) on 6 of KLaTe₂(0001), with [11-20] along [1-100], in 114.4 Å² and 192 atoms; the film is strained by −1.1% and −1.1% in the plane and +0.8% along its normal", "values": {"valence_offset_eV": -0.39, "conduction_offset_eV": -1.34, "work_of_separation_J_per_m2": 0.2, "shortest_distance_across_A": 3.42, "interface_dipole_eV": 1.53, "alignment": "staggered (type II), with the lower conduction edge in SrIn₂P₂ and the higher valence edge in KLaTe₂"}, "standard_errors": {}, "definitions": {"valence_offset_eV": "The film's valence edge less the substrate's.", "conduction_offset_eV": "The film's conduction edge less the substrate's.", "work_of_separation_J_per_m2": "The energy to part the interface into two relaxed slabs, with the film still strained.", "shortest_distance_across_A": "The shortest distance between an atom of the substrate and one of the film.", "interface_dipole_eV": "How far joining raises the film's levels against the substrate's, from where a common vacuum level puts them."}, "search": ["the learned potential PET-MAD, with D3's dispersion, relaxed 32 placings, and has a work of separation of 0.36 J/m² for this one", "KLaTe₂(0001) is made neutral by a partly filled outer plane, and ends, before relaxing and in 2 cells of its face, in K, Te₂ at 2.3 Å", "SrIn₂P₂ ends, before relaxing and in one cell of its face, in In, P at 1.1 Å"], "other_endings": [], "bonding": "shortest distance across 3.42 Å (In–K, the film's atom first); contacts within 1.17 times their covalent radii and 0.7 Å of both atoms' shortest: In–K 3.5 per nm² at 3.42–4.03 Å", "structure": {"cell_A": [[-7.038, -4.063, 0.0], [7.038, -12.189, 0.0], [0.0, 0.0, 64.8]], "symbols": "K Te Te La La Te Te K K Te Te La La Te Te K K Te Te La La Te Te K K Te Te La La Te Te K K Te Te La La Te Te K K Te Te La La Te Te K K Te Te La La Te Te K K Te Te La La Te Te K K Te Te La La Te Te K In P Sr P In In P Sr P In In P Sr P In In P Sr P In In P Sr P In In P Sr P In In P Sr P In In P Sr P In In P Sr P In In P Sr P In In P Sr P In In P Sr P In In P Sr P In In P Sr P In In P Sr P In In P Sr P In In P Sr P In In P Sr P In In P Sr P In In P Sr P In In P Sr P In In P Sr P In In P Sr P In In P Sr P In", "substrate_atoms": 72, "positions_from_the_learned_potential_A": [[-0.03, -8.15, 6.75], [-2.36, -9.49, 8.67], [2.36, -9.47, 8.64], [2.36, -6.77, 10.42], [-0.02, -10.85, 10.44], [0.0, -8.13, 12.2], [-2.35, -12.19, 12.2], [2.35, -9.48, 14.46], [-2.35, -9.48, 14.46], [-0.0, -10.84, 16.73], [2.35, -6.77, 16.73], [4.69, -8.13, 18.51], [-0.0, -8.13, 18.51], [2.35, -9.48, 20.29], [-2.35, -9.48, 20.29], [2.35, -6.77, 22.55], [-0.0, -10.84, 22.55], [-0.0, -8.13, 24.81], [4.69, -8.13, 24.81], [-2.36, -9.49, 26.65], [2.36, -9.47, 26.6], [2.34, -6.77, 28.32], [0.02, -10.85, 28.35], [-0.01, -8.15, 30.48], [-2.37, -4.08, 6.75], [-4.71, -5.43, 8.67], [0.01, -5.41, 8.64], [0.02, -2.7, 10.42], [-2.37, -6.79, 10.44], [-2.35, -4.06, 12.2], [-4.69, -8.13, 12.2], [-0.0, -5.42, 14.46], [-4.69, -5.42, 14.46], [-2.35, -6.77, 16.73], [-0.0, -2.71, 16.73], [2.35, -4.06, 18.51], [-2.35, -4.06, 18.51], [0.0, -5.42, 20.29], [-4.69, -5.42, 20.29], [-0.0, -2.71, 22.55], [-2.35, -6.77, 22.55], [-2.35, -4.06, 24.81], [2.35, -4.06, 24.81], [-4.7, -5.44, 26.62], [0.02, -5.41, 26.6], [-0.0, -2.71, 28.3], [-2.35, -6.75, 28.35], [-2.39, -3.91, 30.45], [2.32, -12.21, 6.75], [-0.02, -13.56, 8.67], [-2.33, -1.35, 8.64], [4.71, -10.83, 10.42], [-4.71, -2.72, 10.44], [2.35, -12.19, 12.2], [0.0, -16.25, 12.2], [4.69, -13.54, 14.46], [-0.0, -13.54, 14.46], [2.35, -14.9, 16.73], [4.69, -10.84, 16.73], [7.04, -12.19, 18.51], [2.35, -12.19, 18.51], [4.69, -13.54, 20.29], [0.0, -13.54, 20.29], [4.69, -10.84, 22.55], [2.35, -14.9, 22.55], [2.35, -12.19, 24.81], [7.04, -12.19, 24.81], [-0.02, -13.55, 26.62], [-2.33, -1.35, 26.58], [4.7, -10.84, 28.31], [2.33, -14.9, 28.3], [2.47, -12.3, 30.43], [4.13, -11.31, 58.05], [5.3, -9.27, 56.83], [6.48, -11.31, 54.89], [4.13, -11.31, 52.88], [5.3, -9.28, 51.74], [5.31, -9.27, 48.96], [4.13, -11.3, 47.81], [6.48, -11.3, 45.84], [5.31, -9.27, 43.88], [4.13, -11.3, 42.73], [4.13, -11.31, 39.95], [5.3, -9.27, 38.8], [6.5, -11.36, 36.79], [4.1, -11.37, 34.81], [5.31, -9.29, 34.25], [4.13, -7.24, 58.05], [-1.73, -9.27, 56.83], [-0.56, -11.31, 54.89], [4.13, -7.24, 52.88], [-1.73, -9.28, 51.74], [-1.73, -9.27, 48.96], [4.13, -7.24, 47.81], [-0.56, -11.3, 45.84], [-1.73, -9.27, 43.88], [4.13, -7.24, 42.73], [4.13, -7.24, 39.95], [-1.73, -9.27, 38.8], [-0.53, -11.26, 36.8], [4.11, -7.2, 34.83], [-1.66, -9.28, 33.45], [0.61, -13.34, 58.05], [1.79, -11.31, 56.83], [2.96, -13.34, 54.89], [0.61, -13.34, 52.88], [1.79, -11.31, 51.74], [1.79, -11.3, 48.96], [0.61, -13.34, 47.81], [2.96, -13.33, 45.84], [1.79, -11.3, 43.88], [0.61, -13.33, 42.73], [0.61, -13.34, 39.95], [1.79, -11.31, 38.8], [2.96, -13.34, 36.76], [0.68, -13.35, 34.82], [1.68, -11.14, 33.53], [0.61, -9.27, 58.05], [1.79, -7.24, 56.83], [2.96, -9.27, 54.89], [0.61, -9.28, 52.88], [1.79, -7.24, 51.74], [1.79, -7.24, 48.96], [0.61, -9.27, 47.81], [2.96, -9.27, 45.84], [1.79, -7.24, 43.88], [0.61, -9.27, 42.73], [0.61, -9.27, 39.95], [1.79, -7.24, 38.8], [2.91, -9.28, 36.8], [0.58, -9.22, 34.97], [1.78, -7.31, 33.46], [0.61, -5.21, 58.05], [1.79, -3.18, 56.83], [2.96, -5.21, 54.89], [0.61, -5.21, 52.88], [1.79, -3.18, 51.74], [1.79, -3.18, 48.96], [0.61, -5.21, 47.81], [2.96, -5.21, 45.84], [1.79, -3.18, 43.88], [0.61, -5.21, 42.73], [0.61, -5.21, 39.95], [1.79, -3.18, 38.8], [2.99, -5.26, 36.83], [0.61, -5.28, 34.87], [1.78, -3.18, 34.27], [0.61, -1.15, 58.05], [-5.25, -3.18, 56.83], [-4.08, -5.21, 54.89], [0.61, -1.15, 52.88], [-5.25, -3.18, 51.74], [-5.25, -3.18, 48.96], [0.61, -1.15, 47.81], [-4.08, -5.21, 45.84], [-5.25, -3.18, 43.88], [0.61, -1.14, 42.73], [0.61, -1.15, 39.95], [-5.25, -3.18, 38.8], [-4.06, -5.16, 36.79], [0.58, -1.08, 34.75], [-5.14, -3.16, 33.38], [-2.91, -7.24, 58.05], [-1.73, -5.21, 56.83], [-0.56, -7.24, 54.89], [-2.91, -7.24, 52.88], [-1.73, -5.21, 51.74], [-1.73, -5.21, 48.96], [-2.91, -7.24, 47.81], [-0.56, -7.24, 45.84], [-1.73, -5.21, 43.88], [-2.91, -7.24, 42.73], [-2.91, -7.24, 39.95], [-1.73, -5.21, 38.8], [-0.57, -7.24, 36.8], [-2.85, -7.27, 34.89], [-1.76, -5.18, 33.54], [-2.91, -3.18, 58.05], [-1.73, -1.15, 56.83], [-0.56, -3.18, 54.89], [-2.91, -3.18, 52.88], [-1.73, -1.15, 51.74], [-1.73, -1.15, 48.96], [-2.91, -3.18, 47.81], [-0.56, -3.18, 45.84], [-1.73, -1.14, 43.88], [-2.91, -3.18, 42.73], [-2.91, -3.18, 39.95], [-1.73, -1.15, 38.8], [-0.62, -3.17, 36.78], [-2.91, -3.17, 34.92], [-1.8, -1.24, 33.37]], "relaxed_positions_A": [[-0.03, -8.15, 6.75], [-2.36, -9.49, 8.67], [2.36, -9.47, 8.64], [2.36, -6.77, 10.42], [-0.02, -10.85, 10.44], [0.0, -8.13, 12.2], [-2.35, -12.19, 12.2], [2.35, -9.48, 14.46], [-2.35, -9.48, 14.46], [0.0, -10.84, 16.73], [2.35, -6.77, 16.73], [4.69, -8.13, 18.51], [0.0, -8.13, 18.51], [2.35, -9.48, 20.29], [-2.35, -9.48, 20.29], [2.35, -6.77, 22.55], [0.0, -10.84, 22.55], [0.0, -8.13, 24.81], [4.69, -8.13, 24.81], [-2.36, -9.49, 26.62], [2.36, -9.47, 26.61], [2.36, -6.76, 28.4], [-0.01, -10.84, 28.37], [-0.01, -8.13, 30.39], [-2.37, -4.08, 6.75], [-4.71, -5.43, 8.67], [0.01, -5.41, 8.64], [0.02, -2.7, 10.42], [-2.37, -6.79, 10.44], [-2.35, -4.06, 12.2], [-4.69, -8.13, 12.2], [0.0, -5.42, 14.46], [-4.69, -5.42, 14.46], [-2.35, -6.77, 16.73], [0.0, -2.71, 16.73], [2.35, -4.06, 18.51], [-2.35, -4.06, 18.51], [0.0, -5.42, 20.29], [-4.69, -5.42, 20.29], [0.0, -2.71, 22.55], [-2.35, -6.77, 22.55], [-2.35, -4.06, 24.81], [2.35, -4.06, 24.81], [-4.69, -5.43, 26.59], [0.02, -5.41, 26.61], [0.04, -2.68, 28.35], [-2.36, -6.77, 28.37], [-2.32, -3.95, 30.29], [2.32, -12.21, 6.75], [-0.02, -13.56, 8.67], [-2.33, -1.35, 8.64], [4.71, -10.83, 10.42], [-4.71, -2.72, 10.44], [2.35, -12.19, 12.2], [0.0, -16.25, 12.2], [4.69, -13.54, 14.46], [0.0, -13.54, 14.46], [2.35, -14.9, 16.73], [4.69, -10.84, 16.73], [7.04, -12.19, 18.51], [2.35, -12.19, 18.51], [4.69, -13.54, 20.29], [0.0, -13.54, 20.29], [4.69, -10.84, 22.55], [2.35, -14.9, 22.55], [2.35, -12.19, 24.81], [7.04, -12.19, 24.81], [-0.01, -13.54, 26.59], [-2.32, -1.34, 26.6], [4.73, -10.81, 28.36], [2.32, -14.92, 28.35], [2.43, -12.24, 30.27], [4.03, -11.36, 58.14], [5.21, -9.33, 56.91], [6.38, -11.36, 54.97], [4.03, -11.36, 52.97], [5.21, -9.33, 51.82], [5.21, -9.33, 49.05], [4.03, -11.36, 47.9], [6.38, -11.36, 45.93], [5.21, -9.32, 43.97], [4.03, -11.36, 42.82], [4.03, -11.36, 40.04], [5.21, -9.33, 38.89], [6.35, -11.39, 36.97], [3.99, -11.41, 34.98], [5.16, -9.4, 34.24], [4.03, -7.3, 58.14], [-1.83, -9.33, 56.91], [-0.66, -11.36, 54.97], [4.03, -7.3, 52.97], [-1.83, -9.33, 51.82], [-1.83, -9.33, 49.05], [4.03, -7.29, 47.9], [-0.66, -11.36, 45.93], [-1.83, -9.32, 43.97], [4.03, -7.29, 42.82], [4.03, -7.3, 40.04], [-1.83, -9.33, 38.89], [-0.63, -11.32, 36.93], [4.13, -7.2, 34.84], [-1.79, -9.2, 33.3], [0.51, -13.39, 58.14], [1.69, -11.36, 56.91], [2.86, -13.39, 54.97], [0.51, -13.39, 52.97], [1.69, -11.36, 51.82], [1.69, -11.36, 49.05], [0.51, -13.39, 47.9], [2.86, -13.39, 45.93], [1.69, -11.36, 43.97], [0.51, -13.39, 42.82], [0.51, -13.39, 40.04], [1.69, -11.36, 38.89], [2.88, -13.36, 36.92], [0.55, -13.3, 34.83], [1.7, -11.13, 33.42], [0.51, -9.33, 58.14], [1.69, -7.3, 56.91], [2.86, -9.33, 54.97], [0.51, -9.33, 52.97], [1.69, -7.3, 51.82], [1.69, -7.3, 49.05], [0.51, -9.33, 47.9], [2.86, -9.32, 45.93], [1.69, -7.29, 43.97], [0.51, -9.32, 42.82], [0.51, -9.33, 40.04], [1.69, -7.3, 38.89], [2.83, -9.36, 36.96], [0.46, -9.31, 35.03], [1.71, -7.32, 34.24], [0.51, -5.27, 58.14], [1.69, -3.23, 56.91], [2.86, -5.27, 54.97], [0.51, -5.27, 52.97], [1.69, -3.23, 51.82], [1.69, -3.23, 49.05], [0.51, -5.26, 47.9], [2.86, -5.26, 45.93], [1.69, -3.23, 43.97], [0.51, -5.26, 42.82], [0.51, -5.26, 40.04], [1.69, -3.23, 38.89], [2.9, -5.27, 36.97], [0.44, -5.25, 34.89], [1.74, -3.21, 34.25], [0.51, -1.2, 58.14], [-5.35, -3.23, 56.91], [-4.18, -5.27, 54.97], [0.51, -1.2, 52.97], [-5.35, -3.23, 51.82], [-5.35, -3.23, 49.05], [0.51, -1.2, 47.9], [-4.18, -5.26, 45.93], [-5.35, -3.23, 43.97], [0.51, -1.2, 42.82], [0.51, -1.2, 40.04], [-5.35, -3.23, 38.89], [-4.14, -5.27, 36.97], [0.3, -1.23, 34.75], [-5.35, -3.28, 34.29], [-3.0, -7.3, 58.14], [-1.83, -5.27, 56.91], [-0.66, -7.3, 54.97], [-3.0, -7.3, 52.97], [-1.83, -5.27, 51.82], [-1.83, -5.26, 49.05], [-3.0, -7.29, 47.9], [-0.66, -7.29, 45.93], [-1.83, -5.26, 43.97], [-3.0, -7.29, 42.82], [-3.01, -7.3, 40.04], [-1.83, -5.27, 38.89], [-0.7, -7.29, 36.94], [-2.97, -7.32, 35.02], [-1.94, -5.34, 33.42], [-3.0, -3.23, 58.14], [-1.83, -1.2, 56.91], [-0.66, -3.23, 54.97], [-3.0, -3.23, 52.97], [-1.83, -1.2, 51.82], [-1.83, -1.2, 49.05], [-3.0, -3.23, 47.9], [-0.66, -3.23, 45.93], [-1.83, -1.2, 43.97], [-3.0, -3.23, 42.82], [-3.01, -3.23, 40.04], [-1.83, -1.2, 38.89], [-0.73, -3.24, 36.91], [-2.99, -3.24, 34.96], [-2.1, -1.21, 33.22]], "largest_force_eV_per_A": 0.073}, "notes_on_the_results": {"warnings": ["KLaTe₂'s bare levels, and so the dipole, are those of its partly filled plane, and may be far from a real surface's. So may the line-up, where the crystals hardly bond.", "The slab of SrIn₂P₂ carries a field, by which its levels are put 0.25 eV lower at the interface than in its middle. The values are less sure for that.", "Alone, the slab of SrIn₂P₂ has states deep in its gap, as a face that isn't fully reconstructed does. Its bare levels, the dipole and the work may therefore be far from a real surface's, and so may the line-up where the crystals hardly bond.", "The joined cell has next to no gap in r²SCAN, so the offsets depend on how the states there are filled."]}, "run_times": ["structure search with the learned potential PET-MAD and D3 (192 atoms): 241 s on 16 vCPUs (AMD EPYC).", "r²SCAN+rVV10 potentials and edges of a bulk crystal in our DFT code, 2 runs (4 to 10 atoms): 5 to 7 s each on 16 vCPUs (AMD EPYC, Intel Xeon).", "HSE06 band edges of a bulk crystal in our DFT code, 2 runs (4 to 10 atoms): 7 to 9 s each on 16 vCPUs (AMD EPYC).", "r²SCAN+rVV10 relaxation of a slab in our DFT code, 4 runs (72 to 192 atoms): 172 to 3,797 s each on 16 vCPUs (Intel Xeon).", "r²SCAN+rVV10 single point of a slab in our DFT code (192 atoms): 553 s on 60 vCPUs (Intel Xeon).", "r²SCAN+rVV10 single point of a slab in our DFT code, 2 runs (72 to 120 atoms): 118 to 257 s each on 16 vCPUs (Intel Xeon)."]}